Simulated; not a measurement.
{"material": "Fm-3m Ag(111) on Cc Cu₂GeS₃(010)", "family": "metals on semiconductors and insulators", "design": {"substrate": "Cu2GeS3", "film": "Ag", "fit": 1}, "method": "One abrupt interface between two stoichiometric slabs in vacuum, at 0 K, with the film strained to the substrate. Indices are on the axes of each space group's standard setting. Each crystal was relaxed beforehand in r²SCAN+rVV10 in VASP. The learned potential PET-MAD ranked its faces and endings, and with D3 chose the arrangement, and but for magnetic metals and some other magnets set the film's thinning and inner displacements and each slab's far face, which DFT holds as they are. r²SCAN+rVV10 in our DFT code (PAW, 480 eV, dipole correction) relaxed up to 6 Å on each side of the interface, and the same atoms of each slab alone, for up to three pairs of endings. The values are those of the pair with the highest work of separation less the cost of its two cuts, which is the potential's less what the bare slabs gain in DFT. Band edges are those of the unstrained bulk crystals in HSE06, plus any spin–orbit shift from r²SCAN in VASP, lined up by the atoms' potentials in each slab's middle, and followed to the interface along any field there.", "check_against_measurements": {"summary": "The barriers were compared with published measurements on 249 pairs, whatever face was measured and with a pair's two barriers related by its measured gap, and were 0.45 eV off for electrons and 0.53 for holes (root mean square), with the largest misses on wide gaps. Their differences between two substrates under one metal beat predicting none, though for electrons only narrowly without the gaps of over 5 eV, but those between two metals on one substrate didn't: they were 0.44 eV off against 0.38, though 70% of those measured at 0.2 eV or more had the right sign. The works were compared with those of 62 pairs, mostly from liquid drops on ceramics or glass and then raised by 28% (the median by which the solid metals' calculated surface energies exceed their liquids' measured surface tensions), and were 0.76 J/m² too high on average, most of all on nitrides, SiC and diamond, and their differences were worse than predicting none (1.04 against 0.54 J/m²). The dipole is unchecked. Where two metals' barriers were calculated to differ by 0.65 eV or more, the measured difference was typically a third of that, so a ranking of metals is the calculation's, and may not hold in real contacts. The 25 electron barriers that were calculated at 0.6 eV or less, with 1.5 eV or more for holes, were 0.5 eV too low on average. About a fifth of the library was added after this comparison: most of its magnets, ordered alloys and semimetals, every crystal of over 24 atoms, and those with Pr, Nd or a noble gas. Eleven electron barriers with those metals, seven of them Cr's, were then 0.77 eV off, or 0.43 without Cr on BN, which was 2.2 eV too low. Three more were stopped unfinished.", "properties": {"electron barrier": {"bar": "missed, with an error in a change of substrate of 0.63 eV, against a bar of 0.40 and 1.31 for predicting no change", "least_change_taken_as_resolved": "0.65 eV"}, "hole barrier": {"bar": "missed, with an error in a change of substrate of 0.80 eV, against a bar of 0.40 and 1.71 for predicting no change", "least_change_taken_as_resolved": "0.8 eV"}}, "failed": {"a barrier's change between two metals on one substrate": "an error of 0.44 eV, against a bar of 0.40 and 0.38 for predicting no change", "work of separation": "an error in a change of 1.04 J/m², against a bar of 0.45 and 0.54 for predicting no change"}}, "warnings": ["Nothing tests how far the two crystals would react in time, or whether this interface could be grown. Other faces, endings or oxygen contents can give very different values."], "caution": "Some of these results are doubtful; see the notes after them.", "substrate": {"formula": "Cu2GeS3", "space_group": "Cc", "lattice_lengths_A": [6.401, 11.17, 6.419], "face": "(010)", "cells_in_the_ending": 1, "outer_planes_before_relaxing": "CuGeS₂, Cu₂S₂ at 1.9 Å", "on_the_relaxed_bare_face": "each element's outermost atom lies at a depth of 0.0 Å for S, 0.7 Å for Ge and 0.8 Å for Cu", "hse06_gap_eV": 1.23, "r2scan_rvv10_gap_without_spin_orbit_coupling_eV": 0.46, "spin_orbit_coupling_included": true, "bare_ionisation_energy_eV": 5.76, "bare_electron_affinity_eV": 4.53}, "film": {"formula": "Ag", "space_group": "Fm-3m", "lattice_lengths_A": [4.083, 4.083, 4.083], "face": "(111)", "cells_in_the_ending": 1, "outer_planes_before_relaxing": "Ag, Ag at 2.4 Å", "note": "The lattice lengths are the unstrained crystal's, and the bare levels the strained film's.", "bare_work_function_eV": 4.54}, "fit": "11 cells of Ag(111) on 2 of Cu₂GeS₃(010), with [21-3] along [101], in 77.7 Å² and 151 atoms; the film is strained by +1.8% and −3.9% in the plane and +1.0% along its normal", "values": {"electron_barrier_eV": 0.57, "hole_barrier_eV": 0.66, "work_of_separation_J_per_m2": 1.22, "shortest_distance_across_A": 2.51, "interface_dipole_eV": -0.56}, "standard_errors": {}, "definitions": {"electron_barrier_eV": "The substrate's conduction edge less the Fermi level.", "hole_barrier_eV": "The Fermi level less the substrate's valence edge.", "work_of_separation_J_per_m2": "The energy to part the interface into two relaxed slabs, with the film still strained.", "shortest_distance_across_A": "The shortest distance between an atom of the substrate and one of the film.", "interface_dipole_eV": "How far joining raises the film's levels against the substrate's, from where a common vacuum level puts them."}, "search": ["the learned potential PET-MAD, with D3's dispersion, relaxed 32 placings, and has a work of separation of 1.25 J/m² for this one", "Cu₂GeS₃ ends, before relaxing and in one cell of its face, in CuGeS₂, Cu₂S₂ at 1.9 Å"], "other_endings": [], "bonding": "shortest distance across 2.51 Å (Ag–S, the film's atom first); contacts within 1.17 times their covalent radii and 0.7 Å of both atoms' shortest: Ag–S 9.0 per nm² at 2.51–2.88 Å, Ag–Ge 3.9 per nm² at 2.51–2.95 Å, Ag–Cu 6.4 per nm² at 2.73–3.11 Å", "structure": {"cell_A": [[-4.305, 6.067, 0.0], [-8.496, -6.067, 0.0], [0.0, 0.0, 46.08]], "symbols": "S S Cu Ge S Cu Cu S Ge Cu S S S S Cu Ge S Cu Cu S Ge Cu S S S S Cu Ge S Cu Cu S Ge Cu S S S S Cu Ge S Cu Cu S Ge Cu S S S S Cu Ge S Cu Cu S Ge Cu S S S S Cu Ge S Cu Cu S Ge Cu S S S S Cu Ge S Cu Cu S Ge Cu S S S S Cu Ge S Cu Cu S Ge Cu S S Ag Ag Ag Ag Ag Ag Ag Ag Ag Ag Ag Ag Ag Ag Ag Ag Ag Ag Ag Ag Ag Ag Ag Ag Ag Ag Ag Ag Ag Ag Ag Ag Ag Ag Ag Ag Ag Ag Ag Ag Ag Ag Ag Ag Ag Ag Ag Ag Ag Ag Ag Ag Ag Ag Ag", "substrate_atoms": 96, "positions_from_the_learned_potential_A": [[-10.55, -0.78, 6.78], [-8.42, -3.73, 6.88], [-12.37, 0.24, 7.57], [-10.28, -2.81, 7.46], [-3.15, 2.24, 8.83], [-9.63, -0.06, 8.78], [-5.32, 2.99, 8.85], [-7.44, -0.78, 8.93], [-4.22, 5.94, 10.7], [-10.64, -3.03, 10.73], [-10.6, -0.74, 10.73], [-8.49, -3.85, 10.75], [-7.45, -0.81, 12.6], [-3.15, 2.28, 12.62], [-9.6, -0.0, 12.63], [-5.26, 2.92, 12.66], [-8.47, -3.8, 14.44], [-12.77, -0.0, 14.45], [-10.62, -3.04, 14.5], [-10.63, -0.77, 14.5], [-9.51, -0.12, 16.29], [-5.35, 3.03, 16.32], [-7.4, -0.76, 16.32], [-3.2, 2.22, 16.34], [-10.65, -0.81, 18.19], [-8.45, -3.79, 18.21], [-4.3, 6.07, 18.22], [-10.56, -3.15, 18.24], [-3.18, 2.26, 20.03], [-9.57, -0.0, 20.04], [-5.32, 3.03, 20.08], [-7.43, -0.77, 20.09], [-12.71, -0.12, 21.87], [-2.15, 3.03, 21.9], [-10.6, -0.76, 21.91], [-8.5, -3.84, 21.93], [-7.46, -0.81, 23.77], [-3.15, 2.27, 23.77], [-9.59, 0.01, 23.79], [-5.25, 2.92, 23.83], [-8.43, -3.79, 25.67], [-12.74, -0.01, 25.62], [-10.57, -3.02, 25.61], [-10.62, -0.78, 25.61], [-9.74, -0.17, 27.58], [-5.14, 3.23, 27.24], [-7.46, -0.72, 27.49], [-3.15, 2.23, 27.43], [-4.15, -0.78, 6.78], [-6.32, 2.34, 6.88], [-5.97, 0.24, 7.57], [-8.18, 3.26, 7.46], [-9.55, 2.24, 8.83], [-3.23, -0.06, 8.78], [-7.41, -3.08, 8.85], [-5.34, 5.29, 8.93], [-6.32, -0.13, 10.7], [-4.24, -3.03, 10.73], [-4.2, -0.74, 10.73], [-6.39, 2.22, 10.75], [-5.35, 5.26, 12.6], [-9.55, 2.28, 12.62], [-3.2, -0.0, 12.63], [-7.36, -3.15, 12.66], [-6.38, 2.26, 14.44], [-6.37, -0.0, 14.45], [-8.52, 3.03, 14.5], [-4.22, -0.77, 14.5], [-3.11, -0.12, 16.29], [-7.45, -3.03, 16.32], [-5.3, 5.31, 16.32], [-9.6, 2.22, 16.34], [-4.25, -0.81, 18.19], [-6.35, 2.28, 18.21], [-6.4, -0.0, 18.22], [-8.46, 2.92, 18.24], [-9.58, 2.26, 20.03], [-3.17, -0.0, 20.04], [-7.42, -3.04, 20.08], [-5.33, 5.3, 20.09], [-6.31, -0.12, 21.87], [-8.55, 3.03, 21.9], [-4.2, -0.76, 21.91], [-6.4, 2.22, 21.93], [-5.36, 5.27, 23.78], [-9.56, 2.27, 23.76], [-3.2, 0.01, 23.79], [-7.36, -3.15, 23.84], [-6.4, 2.28, 25.62], [-6.36, 0.01, 25.62], [-4.23, -3.01, 25.6], [-4.25, -0.77, 25.62], [-3.37, -0.07, 27.55], [-7.06, -2.91, 27.3], [-1.08, -0.62, 27.5], [-9.37, 2.16, 27.51], [-7.23, -1.36, 39.3], [-8.3, -2.62, 36.91], [-9.01, -1.12, 34.54], [-7.37, -1.29, 32.18], [-8.48, -2.54, 29.76], [-4.52, -0.26, 39.3], [-5.59, -1.52, 36.91], [-6.3, -0.01, 34.54], [-4.73, -0.15, 32.23], [-5.74, -1.4, 29.67], [-1.81, 0.84, 39.3], [-2.89, -0.42, 36.91], [-3.59, 1.09, 34.54], [-1.94, 0.94, 32.2], [-3.15, -0.36, 30.04], [-9.57, 0.29, 39.3], [-10.64, -0.97, 36.91], [-11.34, 0.54, 34.54], [-9.71, 0.41, 32.21], [-10.78, -0.85, 29.83], [-6.86, 1.4, 39.3], [-7.93, 0.14, 36.91], [-8.64, 1.64, 34.54], [-7.01, 1.52, 32.15], [-8.02, 0.24, 29.93], [-4.15, 2.5, 39.3], [-5.22, 1.24, 36.91], [-5.93, 2.74, 34.54], [-4.29, 2.59, 32.17], [-5.38, 1.37, 29.73], [-9.94, -2.47, 39.3], [-2.51, 2.34, 36.91], [-3.22, 3.85, 34.54], [-10.08, -2.36, 32.17], [-2.63, 2.45, 29.87], [-7.6, -4.12, 39.3], [-8.67, -5.38, 36.91], [-9.38, -3.88, 34.54], [-7.77, -4.03, 32.14], [-8.84, -5.29, 29.7], [-4.89, -3.02, 39.3], [-10.27, 1.79, 36.91], [-6.67, -2.77, 34.54], [-5.02, -2.9, 32.12], [-6.19, -4.15, 29.86], [-6.49, 4.15, 39.3], [-7.56, 2.89, 36.91], [-3.96, -1.67, 34.54], [-6.63, 4.23, 32.21], [-7.71, 2.98, 29.62], [-3.78, 5.26, 39.3], [-4.85, 4.0, 36.91], [-1.25, -0.57, 34.54], [-3.92, 5.35, 32.15], [-5.04, 4.09, 29.84]], "relaxed_positions_A": [[-10.55, -0.78, 6.78], [-8.42, -3.73, 6.88], [-12.37, 0.24, 7.57], [-10.28, -2.81, 7.46], [-3.15, 2.24, 8.83], [-9.63, -0.06, 8.78], [-5.32, 2.99, 8.85], [-7.44, -0.78, 8.93], [-4.22, 5.94, 10.7], [-10.64, -3.03, 10.73], [-10.6, -0.74, 10.73], [-8.49, -3.85, 10.75], [-7.45, -0.81, 12.6], [-3.15, 2.28, 12.62], [-9.6, -0.0, 12.63], [-5.26, 2.92, 12.66], [-8.47, -3.8, 14.44], [-12.77, -0.0, 14.45], [-10.62, -3.04, 14.5], [-10.63, -0.77, 14.5], [-9.51, -0.12, 16.29], [-5.35, 3.03, 16.32], [-7.4, -0.76, 16.32], [-3.2, 2.22, 16.34], [-10.65, -0.81, 18.19], [-8.45, -3.79, 18.21], [-4.3, 6.07, 18.22], [-10.56, -3.15, 18.24], [-3.18, 2.26, 20.03], [-9.57, -0.0, 20.04], [-5.32, 3.03, 20.08], [-7.43, -0.77, 20.09], [-12.71, -0.12, 21.87], [-2.15, 3.03, 21.9], [-10.6, -0.76, 21.91], [-8.5, -3.84, 21.93], [-7.45, -0.8, 23.78], [-3.14, 2.26, 23.77], [-9.56, 0.01, 23.77], [-5.25, 2.92, 23.84], [-8.42, -3.79, 25.68], [-12.72, -0.0, 25.61], [-10.57, -3.02, 25.61], [-10.61, -0.78, 25.6], [-9.74, -0.19, 27.58], [-5.11, 3.22, 27.27], [-7.45, -0.72, 27.49], [-3.13, 2.21, 27.42], [-4.15, -0.78, 6.78], [-6.32, 2.34, 6.88], [-5.97, 0.24, 7.57], [-8.18, 3.26, 7.46], [-9.55, 2.24, 8.83], [-3.23, -0.06, 8.78], [-7.41, -3.08, 8.85], [-5.34, 5.29, 8.93], [-6.32, -0.13, 10.7], [-4.24, -3.03, 10.73], [-4.2, -0.74, 10.73], [-6.39, 2.22, 10.75], [-5.35, 5.26, 12.6], [-9.55, 2.28, 12.62], [-3.2, -0.0, 12.63], [-7.36, -3.15, 12.66], [-6.38, 2.26, 14.44], [-6.37, -0.0, 14.45], [-8.52, 3.03, 14.5], [-4.22, -0.77, 14.5], [-3.11, -0.12, 16.29], [-7.45, -3.03, 16.32], [-5.3, 5.31, 16.32], [-9.6, 2.22, 16.34], [-4.25, -0.81, 18.19], [-6.35, 2.28, 18.21], [-6.4, -0.0, 18.22], [-8.46, 2.92, 18.24], [-9.58, 2.26, 20.03], [-3.17, -0.0, 20.04], [-7.42, -3.04, 20.08], [-5.33, 5.3, 20.09], [-6.31, -0.12, 21.87], [-8.55, 3.03, 21.9], [-4.2, -0.76, 21.91], [-6.4, 2.22, 21.93], [-5.35, 5.27, 23.78], [-9.55, 2.27, 23.77], [-3.18, 0.01, 23.79], [-7.35, -3.15, 23.84], [-6.39, 2.28, 25.63], [-6.36, 0.01, 25.64], [-4.23, -3.01, 25.62], [-4.23, -0.78, 25.62], [-3.31, -0.08, 27.53], [-7.05, -2.9, 27.34], [-1.03, -0.62, 27.48], [-9.38, 2.14, 27.51], [-7.21, -1.42, 39.31], [-8.29, -2.68, 36.92], [-8.99, -1.18, 34.56], [-7.39, -1.29, 32.2], [-8.49, -2.52, 29.79], [-4.51, -0.32, 39.31], [-5.58, -1.58, 36.92], [-6.28, -0.08, 34.56], [-4.74, -0.15, 32.24], [-5.78, -1.38, 29.74], [-1.8, 0.78, 39.31], [-2.87, -0.48, 36.92], [-3.58, 1.03, 34.56], [-1.96, 0.94, 32.2], [-3.19, -0.35, 30.02], [-9.55, 0.23, 39.31], [-10.63, -1.03, 36.92], [-11.33, 0.48, 34.56], [-9.73, 0.4, 32.22], [-10.8, -0.83, 29.84], [-6.84, 1.33, 39.31], [-7.92, 0.07, 36.92], [-8.62, 1.58, 34.56], [-7.02, 1.52, 32.17], [-8.04, 0.28, 29.94], [-4.14, 2.44, 39.31], [-5.21, 1.18, 36.92], [-5.91, 2.68, 34.56], [-4.3, 2.59, 32.18], [-5.41, 1.4, 29.75], [-9.92, -2.53, 39.31], [-2.5, 2.28, 36.92], [-3.2, 3.78, 34.56], [-10.1, -2.36, 32.19], [-2.65, 2.47, 29.87], [-7.58, -4.18, 39.31], [-8.66, -5.44, 36.92], [-9.36, -3.94, 34.56], [-7.79, -4.04, 32.16], [-8.86, -5.27, 29.71], [-4.88, -3.08, 39.31], [-10.26, 1.73, 36.92], [-6.66, -2.83, 34.56], [-5.04, -2.9, 32.14], [-6.21, -4.13, 29.88], [-6.47, 4.09, 39.31], [-7.55, 2.83, 36.92], [-3.95, -1.73, 34.56], [-6.65, 4.24, 32.21], [-7.74, 3.0, 29.63], [-3.76, 5.19, 39.31], [-4.84, 3.93, 36.92], [-1.24, -0.63, 34.56], [-3.94, 5.35, 32.16], [-5.06, 4.11, 29.85]], "largest_force_eV_per_A": 0.033}, "notes_on_the_results": {"known_limit": "Against measurements of liquid metals on crystals with a gap, this method's works of separation did worse than predicting no change. They are those of ideal, clean faces, and can be many times the measured ones, above all on diamond, SiC and nitrides. Our DFT code often warns that a k-mesh, which is shifted off Γ, lacks the crystal's symmetry. For 107 bulk crystals with that warning, the HSE06 gaps were within 0.1 eV of VASP's. Its effect on the slabs is untested. "}, "run_times": ["structure search with the learned potential PET-MAD and D3 (151 atoms): 177 s on 16 vCPUs (Intel Xeon).", "r²SCAN+rVV10 potentials and edges of a bulk crystal in our DFT code (12 atoms): 20 s on 16 vCPUs (AMD EPYC).", "HSE06 band edges of a bulk crystal in our DFT code (12 atoms): 51 s on 16 vCPUs (AMD EPYC).", "r²SCAN+rVV10 relaxation of a slab in our DFT code, 3 runs (55 to 151 atoms): 36 to 299 s each on 16 vCPUs (AMD EPYC).", "r²SCAN+rVV10 single point of a slab in our DFT code, 3 runs (55 to 151 atoms): 108 to 386 s each on 16 vCPUs (AMD EPYC, Intel Xeon)."]}